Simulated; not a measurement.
{"formula": "TiP2Se6", "space_group": "Fdd2", "property": "Bader charges", "method": {"name": "r²SCAN+rVV10, with Bader's analysis of the density", "program": "our DFT code", "known_error": "In our tests on over 100 crystals, our DFT code's and VASP's mean charges of an element differed by 0.01 e in the median, and by about 0.3 e at most, in perchlorates, where our DFT code's match a calculation with all the electrons."}, "notes": ["A Bader charge is not an oxidation state: in a salt it's usually smaller, and in an alloy it also counts how the atoms share the space.", "Our own script averages the atoms' charges, and gives any maximum of the density on a bond between two like atoms of a non-metal or metalloid to those atoms.", "The remaining notes are on the crystal's structure and ground state.", "The gap in r²SCAN+rVV10 is typically 20 to 30% too narrow, by our tests."], "structure": {"cell": {"a": 7.927, "b": 11.412, "c": 22.204}, "sites": [["Ti", "8a", 0, 0, 0], ["P", "16b", 0.1085, 0.061, 0.1625], ["Se", "16b", 0.0056, 0.2373, 0.1738], ["Se", "16b", 0.016, 0.2245, 0.9904], ["Se", "16b", 0.0124, 0.2713, 0.3274]], "relaxed_in": "r²SCAN+rVV10", "starting_structure": "a guess, made by putting other elements into another crystal's structure, and relaxing or resizing it with learned potentials"}, "values": {"mean_charges_e": {"Ti": 1.74, "P": 0.42, "Se": -0.43}, "mean_basin_volumes_Å3": {"Ti": 9.8, "P": 14.5, "Se": 35.2}}, "ground_state": {"method": "r²SCAN+rVV10", "program": "our DFT code", "energy_above_hull_meV_per_atom": 0, "magnetic_order": "none"}, "run_times": {"this_property": ["Our DFT code, r²SCAN+rVV10 single point with Bader charges (18 atoms, 96 k-points): 37 s on 16 vCPUs (AMD EPYC)."]}}